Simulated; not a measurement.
{"material": "Fm-3m Cu(110) on I4₁/a NbO₂(100)", "family": "metals on semiconductors and insulators", "design": {"substrate": "NbO2", "film": "Cu", "fit": 1}, "method": "One abrupt interface between two stoichiometric slabs in vacuum, at 0 K, with the film strained to the substrate. Indices are on the axes of each space group's standard setting. Each crystal was relaxed beforehand in r²SCAN+rVV10 in VASP. The learned potential PET-MAD ranked its faces and endings, and with D3 chose the arrangement, and but for magnetic metals and some other magnets set the film's thinning and inner displacements and each slab's far face, which DFT holds as they are. r²SCAN+rVV10 in our DFT code (PAW, 480 eV, dipole correction) relaxed up to 6 Å on each side of the interface, and the same atoms of each slab alone, for up to three pairs of endings. The values are those of the pair with the highest work of separation less the cost of its two cuts, which is the potential's less what the bare slabs gain in DFT. Band edges are those of the unstrained bulk crystals in HSE06, plus any spin–orbit shift from r²SCAN in VASP, lined up by the atoms' potentials in each slab's middle, and followed to the interface along any field there.", "check_against_measurements": {"summary": "The barriers were compared with published measurements on 249 pairs, whatever face was measured and with a pair's two barriers related by its measured gap, and were 0.45 eV off for electrons and 0.53 for holes (root mean square), with the largest misses on wide gaps. Their differences between two substrates under one metal beat predicting none, though for electrons only narrowly without the gaps of over 5 eV, but those between two metals on one substrate didn't: they were 0.44 eV off against 0.38, though 70% of those measured at 0.2 eV or more had the right sign. The works were compared with those of 62 pairs, mostly from liquid drops on ceramics or glass and then raised by 28% (the median by which the solid metals' calculated surface energies exceed their liquids' measured surface tensions), and were 0.76 J/m² too high on average, most of all on nitrides, SiC and diamond, and their differences were worse than predicting none (1.04 against 0.54 J/m²). The dipole is unchecked. Where two metals' barriers were calculated to differ by 0.65 eV or more, the measured difference was typically a third of that, so a ranking of metals is the calculation's, and may not hold in real contacts. The 25 electron barriers that were calculated at 0.6 eV or less, with 1.5 eV or more for holes, were 0.5 eV too low on average. About a fifth of the library was added after this comparison: most of its magnets, ordered alloys and semimetals, every crystal of over 24 atoms, and those with Pr, Nd or a noble gas. Eleven electron barriers with those metals, seven of them Cr's, were then 0.77 eV off, or 0.43 without Cr on BN, which was 2.2 eV too low. Three more were stopped unfinished.", "properties": {"electron barrier": {"bar": "missed, with an error in a change of substrate of 0.63 eV, against a bar of 0.40 and 1.31 for predicting no change", "least_change_taken_as_resolved": "0.65 eV"}, "hole barrier": {"bar": "missed, with an error in a change of substrate of 0.80 eV, against a bar of 0.40 and 1.71 for predicting no change", "least_change_taken_as_resolved": "0.8 eV"}}, "failed": {"a barrier's change between two metals on one substrate": "an error of 0.44 eV, against a bar of 0.40 and 0.38 for predicting no change", "work of separation": "an error in a change of 1.04 J/m², against a bar of 0.45 and 0.54 for predicting no change"}}, "known_limit": "Against measurements of liquid metals on crystals with a gap, this method's works of separation did worse than predicting no change. They are those of ideal, clean faces, and can be many times the measured ones, above all on diamond, SiC and nitrides. Our DFT code often warns that a k-mesh, which is shifted off Γ, lacks the crystal's symmetry. For 107 bulk crystals with that warning, the HSE06 gaps were within 0.1 eV of VASP's. Its effect on the slabs is untested.", "warnings": ["Only those faces of NbO₂ that have small cells were tried, so it may have one of lower energy.", "Nothing tests how far the two crystals would react in time, or whether this interface could be grown. Other faces, endings or oxygen contents can give very different values."], "caution": "Some of these results are doubtful; see the notes after them.", "substrate": {"formula": "NbO2", "space_group": "I4_1/a", "lattice_lengths_A": [13.685, 13.685, 5.986], "face": "(100)", "cells_in_the_ending": 1, "outer_planes_before_relaxing": "O₄, Nb₈O₈ at 1.5 Å, O₄ at 3.0 Å", "on_the_relaxed_bare_face": "each element's outermost atom lies at a depth of 0.0 Å for O and 1.1 Å for Nb", "hse06_gap_eV": 1.52, "r2scan_rvv10_gap_without_spin_orbit_coupling_eV": 0.72, "spin_orbit_coupling_included": true, "bare_ionisation_energy_eV": 4.89, "bare_electron_affinity_eV": 3.37}, "film": {"formula": "Cu", "space_group": "Fm-3m", "lattice_lengths_A": [3.569, 3.569, 3.569], "face": "(110)", "cells_in_the_ending": 1, "outer_planes_before_relaxing": "Cu, Cu at 1.3 Å, Cu at 2.5 Å", "note": "The lattice lengths are the unstrained crystal's, and the bare levels the strained film's.", "bare_work_function_eV": 4.54}, "fit": "9 cells of Cu(110) on 1 of NbO₂(100), with [1-11] along [001], in 81.9 Å² and 282 atoms; the film is strained by +4.3% and −3.2% in the plane and +0.0% along its normal", "values": {"electron_barrier_eV": 0.58, "hole_barrier_eV": 0.94, "work_of_separation_J_per_m2": 1.12, "shortest_distance_across_A": 1.91, "interface_dipole_eV": 0.58}, "standard_errors": {"work_of_separation_J_per_m2": 0.01, "electron_barrier_eV": 0.01, "hole_barrier_eV": 0.01, "interface_dipole_eV": 0.01}, "definitions": {"electron_barrier_eV": "The substrate's conduction edge less the Fermi level.", "hole_barrier_eV": "The Fermi level less the substrate's valence edge.", "work_of_separation_J_per_m2": "The energy to part the interface into two relaxed slabs, with the film still strained.", "shortest_distance_across_A": "The shortest distance between an atom of the substrate and one of the film.", "interface_dipole_eV": "How far joining raises the film's levels against the substrate's, from where a common vacuum level puts them.", "standard_errors": "Rough allowances for tied endings, a field in a slab, charge in r²SCAN's bands or a semimetal's gap on the k-mesh. They aren't statistical, and leave out the method's own error."}, "search": ["the learned potential PET-MAD, with D3's dispersion, relaxed 32 placings of 2 pairs of endings, and has a work of separation of 1.26 J/m² for this one", "NbO₂ ends, before relaxing and in one cell of its face, in O₄, Nb₈O₈ at 1.5 Å, O₄ at 3.0 Å"], "other_endings": ["in the same DFT with NbO₂ ending in another arrangement of the same planes, which ranks 0.03 J/m² behind: electron barrier 0.56 eV, hole barrier 0.96 eV, dipole +0.60 eV and work of separation 1.14 J/m², with a bare ionisation energy of 4.90 eV for NbO₂ and Cu–O nearest across (its joined cell's furthest atom, of O, moved 0.47 Å; less sure, for a field in a slab and states deep in a bare slab's gap)", "another pair of endings ties with the first, in this ranking or in the potential's alone, so its values could have come first"], "bonding": "shortest distance across 1.91 Å (Cu–O, the film's atom first); contacts within 1.17 times their covalent radii and 0.7 Å of both atoms' shortest: Cu–O 6.1 per nm² at 1.91–2.32 Å, Cu–Nb 4.9 per nm² at 2.68–3.26 Å", "structure": {"cell_A": [[5.986, 0.0, 0.0], [0.0, 13.685, 0.0], [0.0, 0.0, 53.76]], "symbols": "O O O O Nb Nb O O Nb Nb O O Nb Nb O O O O Nb Nb O O O O O O O O Nb Nb O O O O Nb Nb O O Nb Nb O O Nb Nb O O O O O O O O Nb Nb O O Nb Nb O O Nb Nb O O O O Nb Nb O O O O O O O O Nb Nb O O O O Nb Nb O O Nb Nb O O Nb Nb O O O O O O O O Nb Nb Nb Nb O O O O Nb Nb O O O O Nb Nb O O O O O O O O Nb Nb O O O O Nb Nb O O Nb Nb O O Nb Nb O O O O O O O O Nb Nb O O Nb Nb O O Nb Nb O O O O Nb Nb O O O O O O O O Nb Nb O O O O Nb Nb O O Nb Nb O O Nb Nb O O O O Cu Cu Cu Cu Cu Cu Cu Cu Cu Cu Cu Cu Cu Cu Cu Cu Cu Cu Cu Cu Cu Cu Cu Cu Cu Cu Cu Cu Cu Cu Cu Cu Cu Cu Cu Cu Cu Cu Cu Cu Cu Cu Cu Cu Cu Cu Cu Cu Cu Cu Cu Cu Cu Cu Cu Cu Cu Cu Cu Cu Cu Cu Cu Cu Cu Cu Cu Cu Cu Cu Cu Cu Cu Cu Cu Cu Cu Cu Cu Cu Cu Cu Cu Cu Cu Cu Cu Cu Cu Cu", "substrate_atoms": 192, "positions_from_the_learned_potential_A": [[5.25, 8.52, 7.36], [5.23, 1.68, 7.36], [2.24, 8.53, 7.38], [2.25, 1.69, 7.38], [5.43, 11.94, 8.87], [5.05, 5.1, 8.88], [3.69, 13.24, 8.52], [0.79, 6.4, 8.52], [0.74, 8.35, 8.57], [3.75, 1.51, 8.57], [0.77, 3.79, 8.57], [3.71, 10.64, 8.56], [3.75, 8.68, 8.52], [0.73, 1.84, 8.51], [3.69, 3.66, 8.47], [0.8, 10.5, 8.47], [0.8, 13.36, 8.42], [3.69, 6.52, 8.43], [2.39, 5.1, 9.04], [2.1, 11.94, 9.05], [2.24, 8.53, 9.98], [2.24, 1.68, 9.98], [5.23, 8.52, 9.97], [5.24, 1.67, 9.97], [4.97, 12.09, 10.66], [5.51, 5.25, 10.66], [2.31, 12.0, 10.86], [2.18, 5.16, 10.86], [2.05, 1.79, 12.02], [2.44, 8.63, 12.02], [3.7, 7.06, 12.05], [0.79, 0.22, 12.05], [0.73, 3.3, 12.07], [3.75, 10.14, 12.07], [0.54, 11.92, 12.07], [3.94, 5.08, 12.07], [3.75, 3.12, 12.01], [0.73, 9.96, 12.01], [3.86, 12.21, 12.27], [0.64, 5.37, 12.27], [0.78, 7.3, 12.08], [3.7, 0.45, 12.08], [5.1, 8.6, 12.24], [5.37, 1.76, 12.24], [2.25, 11.97, 13.51], [2.24, 5.13, 13.51], [5.19, 11.98, 13.66], [5.29, 5.13, 13.66], [2.3, 1.71, 14.01], [2.19, 8.55, 14.01], [5.23, 1.71, 14.17], [5.25, 8.56, 14.17], [2.42, 5.13, 15.42], [2.07, 11.97, 15.42], [0.73, 6.49, 15.54], [3.76, 13.33, 15.54], [3.59, 1.56, 15.54], [0.9, 8.4, 15.54], [3.75, 10.6, 15.54], [0.74, 3.75, 15.54], [0.93, 1.84, 15.55], [3.56, 8.68, 15.55], [0.7, 10.44, 15.55], [3.79, 3.6, 15.55], [3.81, 6.67, 15.55], [0.68, 13.52, 15.55], [5.39, 11.97, 15.7], [5.08, 5.13, 15.7], [5.22, 1.72, 16.9], [5.25, 8.56, 16.9], [2.31, 1.71, 17.09], [2.18, 8.55, 17.09], [2.18, 5.14, 17.43], [2.31, 11.98, 17.43], [5.25, 5.13, 17.62], [5.22, 11.97, 17.62], [5.08, 8.56, 18.82], [5.39, 1.72, 18.82], [0.68, 0.17, 18.96], [3.81, 7.01, 18.96], [3.79, 10.09, 18.97], [0.7, 3.25, 18.97], [3.56, 5.0, 18.97], [0.93, 11.84, 18.97], [0.74, 9.93, 18.97], [3.75, 3.09, 18.97], [0.9, 5.28, 18.98], [3.59, 12.12, 18.98], [3.76, 0.36, 18.98], [0.73, 7.2, 18.98], [2.07, 1.71, 19.1], [2.42, 8.55, 19.1], [5.25, 5.13, 20.35], [5.23, 11.97, 20.35], [2.19, 5.13, 20.51], [2.3, 11.98, 20.51], [5.29, 8.55, 20.85], [5.19, 1.71, 20.85], [2.24, 8.56, 21.01], [2.25, 1.71, 21.01], [5.42, 11.97, 22.26], [5.06, 5.13, 22.26], [0.59, 8.4, 22.39], [3.89, 1.56, 22.39], [3.73, 13.33, 22.38], [0.76, 6.49, 22.38], [0.76, 3.75, 22.39], [3.73, 10.6, 22.39], [3.92, 8.68, 22.39], [0.57, 1.84, 22.39], [3.69, 3.6, 22.39], [0.8, 10.44, 22.39], [0.81, 13.52, 22.4], [3.68, 6.67, 22.4], [2.4, 5.13, 22.54], [2.09, 11.97, 22.54], [2.23, 8.56, 23.74], [2.26, 1.72, 23.74], [5.3, 8.55, 23.93], [5.17, 1.71, 23.93], [5.17, 11.98, 24.27], [5.3, 5.14, 24.27], [2.26, 11.97, 24.46], [2.23, 5.13, 24.46], [2.09, 1.72, 25.66], [2.4, 8.56, 25.66], [3.68, 7.01, 25.81], [0.81, 0.17, 25.81], [0.8, 3.25, 25.81], [3.69, 10.09, 25.81], [0.57, 11.84, 25.81], [3.92, 5.0, 25.81], [3.73, 3.09, 25.82], [0.76, 9.93, 25.82], [3.89, 12.12, 25.82], [0.59, 5.28, 25.82], [0.76, 7.2, 25.82], [3.73, 0.36, 25.82], [5.06, 8.55, 25.94], [5.42, 1.71, 25.94], [2.25, 11.97, 27.19], [2.24, 5.13, 27.19], [5.19, 11.98, 27.35], [5.29, 5.13, 27.35], [2.3, 1.71, 27.7], [2.19, 8.55, 27.7], [5.23, 1.71, 27.85], [5.25, 8.56, 27.85], [2.38, 5.11, 29.16], [2.1, 11.98, 29.15], [0.73, 6.48, 29.18], [3.77, 13.33, 29.16], [3.59, 1.55, 29.22], [0.9, 8.39, 29.24], [3.75, 10.6, 29.26], [0.72, 3.75, 29.25], [0.95, 1.82, 29.23], [3.55, 8.67, 29.23], [0.72, 10.4, 29.24], [3.78, 3.56, 29.25], [3.76, 6.67, 29.19], [0.69, 13.53, 29.18], [5.43, 11.96, 29.3], [5.04, 5.12, 29.31], [5.27, 1.7, 30.63], [5.22, 8.52, 30.59], [2.28, 1.65, 30.79], [2.22, 8.51, 30.8], [2.01, 5.22, 31.19], [2.42, 12.15, 31.17], [5.42, 5.26, 31.23], [5.04, 12.14, 31.21], [5.08, 8.6, 32.51], [5.38, 1.73, 32.51], [0.74, 0.18, 32.55], [3.73, 7.04, 32.46], [3.76, 10.15, 32.46], [0.69, 3.3, 32.69], [3.69, 5.03, 32.21], [0.75, 11.87, 32.22], [0.76, 9.93, 32.51], [3.71, 3.09, 32.56], [0.7, 5.32, 32.82], [3.72, 12.12, 32.78], [3.79, 0.46, 32.99], [0.72, 7.35, 32.98], [2.02, 1.76, 32.77], [2.46, 8.6, 32.79], [5.06, 5.15, 33.76], [5.36, 11.96, 33.74], [2.36, 5.2, 33.74], [2.12, 11.88, 33.77], [0.24, 9.93, 46.4], [0.24, 7.65, 45.28], [0.24, 9.93, 43.98], [0.24, 7.65, 42.75], [0.24, 9.93, 41.51], [0.25, 7.65, 40.25], [0.23, 9.91, 39.01], [0.27, 7.65, 37.72], [0.19, 9.88, 36.46], [0.28, 7.7, 35.16], [2.23, 8.41, 46.4], [2.23, 6.13, 45.28], [2.23, 8.41, 43.98], [2.23, 6.13, 42.75], [2.23, 8.41, 41.51], [2.25, 6.14, 40.26], [2.24, 8.41, 39.0], [2.27, 6.16, 37.79], [2.24, 8.4, 36.41], [2.29, 6.13, 35.41], [4.23, 11.45, 46.4], [4.23, 9.17, 45.28], [4.23, 11.45, 43.98], [4.23, 9.17, 42.75], [4.23, 11.45, 41.51], [4.23, 9.17, 40.27], [4.22, 11.44, 39.03], [4.22, 9.16, 37.76], [4.19, 11.39, 36.56], [4.21, 9.04, 35.23], [0.24, 0.8, 46.4], [0.24, 12.21, 45.28], [0.24, 0.81, 43.98], [0.24, 12.21, 42.75], [0.24, 0.81, 41.51], [0.24, 12.2, 40.26], [0.23, 0.79, 39.02], [0.24, 12.18, 37.8], [0.24, 0.79, 36.53], [0.15, 12.25, 35.45], [2.23, 12.97, 46.4], [2.23, 10.69, 45.28], [2.23, 12.97, 43.98], [2.23, 10.69, 42.75], [2.23, 12.97, 41.51], [2.22, 10.68, 40.25], [2.24, 12.95, 39.03], [2.2, 10.65, 37.73], [2.25, 12.98, 36.53], [2.21, 10.58, 35.26], [4.23, 2.32, 46.4], [4.23, 0.04, 45.28], [4.23, 2.33, 43.98], [4.23, 0.05, 42.75], [4.23, 2.33, 41.51], [4.23, 0.04, 40.24], [4.24, 2.32, 39.04], [4.23, 0.03, 37.7], [4.23, 2.34, 36.56], [4.23, 0.32, 35.18], [0.24, 5.36, 46.4], [0.24, 3.08, 45.28], [0.24, 5.37, 43.98], [0.24, 3.09, 42.75], [0.24, 5.37, 41.51], [0.24, 3.09, 40.26], [0.25, 5.38, 39.04], [0.24, 3.09, 37.77], [0.28, 5.37, 36.58], [0.23, 2.88, 35.26], [2.23, 3.84, 46.4], [2.23, 1.56, 45.28], [2.23, 3.85, 43.98], [2.23, 1.57, 42.75], [2.23, 3.85, 41.51], [2.23, 1.56, 40.29], [2.24, 3.85, 39.04], [2.24, 1.55, 37.86], [2.23, 3.81, 36.55], [2.22, 1.59, 35.43], [4.23, 6.88, 46.4], [4.23, 4.6, 45.28], [4.23, 6.89, 43.98], [4.23, 4.61, 42.75], [4.23, 6.89, 41.51], [4.23, 4.61, 40.26], [4.26, 6.9, 39.02], [4.23, 4.61, 37.8], [4.3, 6.91, 36.52], [4.33, 4.52, 35.42]], "relaxed_positions_A": [[5.25, 8.52, 7.36], [5.23, 1.68, 7.36], [2.24, 8.53, 7.38], [2.25, 1.69, 7.38], [5.43, 11.94, 8.87], [5.05, 5.1, 8.88], [3.69, 13.24, 8.52], [0.79, 6.4, 8.52], [0.74, 8.35, 8.57], [3.75, 1.51, 8.57], [0.77, 3.79, 8.57], [3.71, 10.64, 8.56], [3.75, 8.68, 8.52], [0.73, 1.84, 8.51], [3.69, 3.66, 8.47], [0.8, 10.5, 8.47], [0.8, 13.36, 8.42], [3.69, 6.52, 8.43], [2.39, 5.1, 9.04], [2.1, 11.94, 9.05], [2.24, 8.53, 9.98], [2.24, 1.68, 9.98], [5.23, 8.52, 9.97], [5.24, 1.67, 9.97], [4.97, 12.09, 10.66], [5.51, 5.25, 10.66], [2.31, 12.0, 10.86], [2.18, 5.16, 10.86], [2.05, 1.79, 12.02], [2.44, 8.63, 12.02], [3.7, 7.06, 12.05], [0.79, 0.22, 12.05], [0.73, 3.3, 12.07], [3.75, 10.14, 12.07], [0.54, 11.92, 12.07], [3.94, 5.08, 12.07], [3.75, 3.12, 12.01], [0.73, 9.96, 12.01], [3.86, 12.21, 12.27], [0.64, 5.37, 12.27], [0.78, 7.3, 12.08], [3.7, 0.45, 12.08], [5.1, 8.6, 12.24], [5.37, 1.76, 12.24], [2.25, 11.97, 13.51], [2.24, 5.13, 13.51], [5.19, 11.98, 13.66], [5.29, 5.13, 13.66], [2.3, 1.71, 14.01], [2.19, 8.55, 14.01], [5.23, 1.71, 14.17], [5.25, 8.56, 14.17], [2.42, 5.13, 15.42], [2.07, 11.97, 15.42], [0.73, 6.49, 15.54], [3.76, 13.33, 15.54], [3.59, 1.56, 15.54], [0.9, 8.4, 15.54], [3.75, 10.6, 15.54], [0.74, 3.75, 15.54], [0.93, 1.84, 15.55], [3.56, 8.68, 15.55], [0.7, 10.44, 15.55], [3.79, 3.6, 15.55], [3.81, 6.67, 15.55], [0.68, 13.52, 15.55], [5.39, 11.97, 15.7], [5.08, 5.13, 15.7], [5.22, 1.72, 16.9], [5.25, 8.56, 16.9], [2.31, 1.71, 17.09], [2.18, 8.55, 17.09], [2.18, 5.14, 17.43], [2.31, 11.98, 17.43], [5.25, 5.13, 17.62], [5.22, 11.97, 17.62], [5.08, 8.56, 18.82], [5.39, 1.72, 18.82], [0.68, 0.17, 18.96], [3.81, 7.01, 18.96], [3.79, 10.09, 18.97], [0.7, 3.25, 18.97], [3.56, 5.0, 18.97], [0.93, 11.84, 18.97], [0.74, 9.93, 18.97], [3.75, 3.09, 18.97], [0.9, 5.28, 18.98], [3.59, 12.12, 18.98], [3.76, 0.36, 18.98], [0.73, 7.2, 18.98], [2.07, 1.71, 19.1], [2.42, 8.55, 19.1], [5.25, 5.13, 20.35], [5.23, 11.97, 20.35], [2.19, 5.13, 20.51], [2.3, 11.98, 20.51], [5.29, 8.55, 20.85], [5.19, 1.71, 20.85], [2.24, 8.56, 21.01], [2.25, 1.71, 21.01], [5.42, 11.97, 22.26], [5.06, 5.13, 22.26], [0.59, 8.4, 22.39], [3.89, 1.56, 22.39], [3.73, 13.33, 22.38], [0.76, 6.49, 22.38], [0.76, 3.75, 22.39], [3.73, 10.6, 22.39], [3.92, 8.68, 22.39], [0.57, 1.84, 22.39], [3.69, 3.6, 22.39], [0.8, 10.44, 22.39], [0.81, 13.52, 22.4], [3.68, 6.67, 22.4], [2.4, 5.13, 22.54], [2.09, 11.97, 22.54], [2.23, 8.56, 23.74], [2.26, 1.72, 23.74], [5.3, 8.55, 23.93], [5.17, 1.71, 23.93], [5.17, 11.98, 24.27], [5.3, 5.14, 24.27], [2.26, 11.97, 24.46], [2.23, 5.13, 24.46], [2.09, 1.72, 25.66], [2.4, 8.56, 25.66], [3.68, 7.01, 25.81], [0.81, 0.17, 25.81], [0.8, 3.25, 25.81], [3.69, 10.09, 25.81], [0.57, 11.84, 25.81], [3.92, 5.0, 25.81], [3.73, 3.09, 25.82], [0.76, 9.93, 25.82], [3.89, 12.12, 25.82], [0.59, 5.28, 25.82], [0.76, 7.2, 25.82], [3.73, 0.36, 25.82], [5.06, 8.55, 25.94], [5.42, 1.71, 25.94], [2.25, 11.97, 27.19], [2.24, 5.13, 27.19], [5.19, 11.98, 27.35], [5.29, 5.13, 27.35], [2.3, 1.71, 27.7], [2.19, 8.55, 27.7], [5.23, 1.71, 27.85], [5.25, 8.56, 27.85], [2.36, 5.13, 29.17], [2.12, 11.98, 29.15], [0.7, 6.5, 29.22], [3.79, 13.35, 29.18], [3.58, 1.58, 29.22], [0.91, 8.42, 29.25], [3.76, 10.61, 29.25], [0.7, 3.75, 29.25], [0.94, 1.83, 29.22], [3.56, 8.68, 29.21], [0.71, 10.4, 29.24], [3.78, 3.55, 29.23], [3.76, 6.7, 29.18], [0.7, 13.54, 29.19], [5.43, 11.98, 29.3], [5.02, 5.13, 29.32], [5.27, 1.71, 30.62], [5.19, 8.53, 30.61], [2.28, 1.64, 30.8], [2.27, 8.54, 30.8], [1.98, 5.17, 31.22], [2.43, 12.14, 31.2], [5.4, 5.2, 31.27], [5.06, 12.09, 31.24], [5.1, 8.58, 32.5], [5.34, 1.71, 32.47], [0.74, 0.2, 32.59], [3.74, 7.04, 32.49], [3.79, 10.13, 32.54], [0.67, 3.25, 32.8], [3.67, 5.01, 32.22], [0.76, 11.84, 32.25], [0.78, 9.93, 32.55], [3.69, 3.08, 32.57], [0.69, 5.32, 32.85], [3.73, 12.11, 32.8], [3.79, 0.43, 33.03], [0.72, 7.31, 32.99], [2.01, 1.75, 32.8], [2.47, 8.59, 32.83], [5.04, 5.12, 33.8], [5.37, 11.96, 33.79], [2.34, 5.18, 33.78], [2.14, 11.86, 33.81], [0.26, 9.93, 46.48], [0.26, 7.65, 45.36], [0.26, 9.93, 44.06], [0.26, 7.65, 42.83], [0.26, 9.93, 41.59], [0.27, 7.66, 40.32], [0.24, 9.92, 39.06], [0.28, 7.66, 37.79], [0.2, 9.88, 36.51], [0.29, 7.71, 35.23], [2.25, 8.41, 46.48], [2.25, 6.13, 45.36], [2.25, 8.41, 44.06], [2.25, 6.13, 42.83], [2.25, 8.41, 41.59], [2.26, 6.14, 40.33], [2.25, 8.42, 39.06], [2.29, 6.17, 37.85], [2.24, 8.41, 36.48], [2.31, 6.14, 35.45], [4.25, 11.45, 46.48], [4.25, 9.17, 45.36], [4.25, 11.45, 44.06], [4.25, 9.17, 42.83], [4.25, 11.45, 41.59], [4.24, 9.17, 40.33], [4.23, 11.44, 39.09], [4.23, 9.17, 37.81], [4.2, 11.41, 36.61], [4.19, 9.05, 35.25], [0.26, 0.8, 46.48], [0.26, 12.21, 45.36], [0.26, 0.81, 44.06], [0.26, 12.21, 42.83], [0.26, 0.81, 41.59], [0.25, 12.21, 40.33], [0.25, 0.81, 39.08], [0.25, 12.2, 37.86], [0.26, 0.81, 36.56], [0.18, 12.25, 35.5], [2.25, 12.97, 46.48], [2.25, 10.69, 45.36], [2.25, 12.97, 44.06], [2.25, 10.69, 42.83], [2.25, 12.97, 41.59], [2.24, 10.69, 40.32], [2.25, 12.97, 39.09], [2.21, 10.66, 37.81], [2.25, 12.98, 36.59], [2.21, 10.61, 35.34], [4.25, 2.32, 46.48], [4.25, 0.04, 45.36], [4.25, 2.33, 44.06], [4.25, 0.05, 42.83], [4.25, 2.33, 41.59], [4.25, 0.05, 40.31], [4.25, 2.32, 39.09], [4.25, 0.03, 37.79], [4.26, 2.34, 36.58], [4.22, 0.23, 35.3], [0.26, 5.36, 46.48], [0.26, 3.08, 45.36], [0.26, 5.37, 44.06], [0.26, 3.09, 42.83], [0.26, 5.37, 41.59], [0.26, 3.09, 40.33], [0.27, 5.38, 39.11], [0.26, 3.1, 37.83], [0.31, 5.38, 36.64], [0.3, 2.95, 35.33], [2.25, 3.84, 46.48], [2.25, 1.56, 45.36], [2.25, 3.85, 44.06], [2.25, 1.57, 42.83], [2.25, 3.85, 41.59], [2.25, 1.57, 40.35], [2.25, 3.85, 39.1], [2.26, 1.56, 37.89], [2.27, 3.84, 36.6], [2.25, 1.59, 35.46], [4.25, 6.88, 46.48], [4.25, 4.6, 45.36], [4.25, 6.89, 44.06], [4.25, 4.61, 42.83], [4.25, 6.89, 41.59], [4.25, 4.61, 40.34], [4.27, 6.91, 39.08], [4.25, 4.62, 37.87], [4.31, 6.91, 36.56], [4.34, 4.55, 35.48]], "largest_force_eV_per_A": 0.067}, "notes_on_the_results": {"warnings": ["The slab of NbO₂ carries a field, by which its levels are put 0.21 eV higher at the interface than in its middle. The values are less sure for that.", "Alone, the slab of NbO₂ has states deep in its gap, as a face that isn't fully reconstructed does. Its bare levels, the dipole and the work may therefore be far from a real surface's, and so may the line-up where the crystals hardly bond."]}, "run_times": ["structure search with the learned potential PET-MAD and D3 (282 atoms): 848 s on 16 vCPUs (AMD EPYC).", "r²SCAN+rVV10 potentials and edges of a bulk crystal in our DFT code (48 atoms): 22 s on 16 vCPUs (AMD EPYC).", "HSE06 band edges of a bulk crystal in our DFT code (48 atoms): 22 s on 60 vCPUs (AMD EPYC).", "r²SCAN+rVV10 relaxation of a slab in our DFT code, 3 runs (282 atoms): 1,401 to 3,841 s each on 60 vCPUs (AMD EPYC, Intel Xeon).", "r²SCAN+rVV10 single point of a slab in our DFT code, 2 runs (282 atoms): 432 to 467 s each on 60 vCPUs (AMD EPYC).", "r²SCAN+rVV10 relaxation of a slab in our DFT code, 3 runs (90 to 192 atoms): 115 to 1,066 s each on 16 vCPUs (AMD EPYC, Intel Xeon).", "r²SCAN+rVV10 single point of a slab in our DFT code, 3 runs (90 to 192 atoms): 68 to 323 s each on 16 vCPUs (AMD EPYC)."]}